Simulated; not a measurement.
{"series": "Ordered monolayers: R = 12,12,12-trifluorododecyl; bare GaN(10-10); 2.43 molecules per nm²", "what_changes": "the head", "about": "These values are gathered from the members' own records, and the series may have further members that aren't given here. A pair of members is compared in the methods that have both. The methods disagree on it if two put it in opposite orders, each by more than any stated margin, and it's otherwise too close to tell if one is within that margin. Signs are counted likewise. A percentage is null where the mean size is within the margin. Agreement between methods doesn't show that they're right.", "quantities": [{"quantity": "the energy of the equation, per molecule, in eV", "methods_and_checks": ["Plane-wave PAW DFT in VASP 6.6.1, at 0 K with no vibrations. rev-vdW-DF2 relaxed the structures, and r²SCAN+rVV10, optB88-vdW and BEEF-vdW are single points on those. These calculations missed our marks against measured monolayers, as their changes of work function are off by 69 to 87%, mostly too negative, and their energies are unchecked. A second, harder search of 55 random layers found a packing over 0.1 eV lower for 3 of them, by up to 0.3 eV (16%). It moved their changes of work function, which depend strongly on the packing, by about 0.14 eV (12%) on average, and by up to 1.6 eV."], "members": [{"member": "R–COOH → RCOO* + H*", "rev-vdW-DF2": -4.28, "r²SCAN+rVV10": -4.64, "optB88-vdW": -4.83, "BEEF-vdW": -3.94}, {"member": "R–PO(OH)₂ → RPO₃H* + H*", "note": "Protons moved as it relaxed. In each cell the molecules have given 4 to the face, where by the equation they give 2. The values are of the relaxed structure.", "rev-vdW-DF2": -5.98, "r²SCAN+rVV10": -6.4, "optB88-vdW": -6.56, "BEEF-vdW": -5.64}, {"member": "R–SH → RS* + H*", "rev-vdW-DF2": -3.61, "r²SCAN+rVV10": -3.85, "optB88-vdW": -4.09, "BEEF-vdW": -3.29}], "agreement": {"margin": 0.1, "all methods": {"on_each_member's_sign": {"agree": 3, "disagree": 0}, "on_each_pair's_order": {"agree": 3, "disagree": 0}}, "r²SCAN+rVV10 against rev-vdW-DF2": {"on_each_member's_sign": {"agree": 3, "disagree": 0}, "on_each_pair's_order": {"agree": 3, "disagree": 0}, "mean_difference": -0.34, "mean_absolute_difference_as_percent_of_the_mean_size": 7.4, "mean_absolute_difference_in_changes_between_members_as_percent_of_their_mean_size": 7.6}, "optB88-vdW against rev-vdW-DF2": {"on_each_member's_sign": {"agree": 3, "disagree": 0}, "on_each_pair's_order": {"agree": 3, "disagree": 0}, "mean_difference": -0.537, "mean_absolute_difference_as_percent_of_the_mean_size": 11.6, "mean_absolute_difference_in_changes_between_members_as_percent_of_their_mean_size": 4.2}, "BEEF-vdW against rev-vdW-DF2": {"on_each_member's_sign": {"agree": 3, "disagree": 0}, "on_each_pair's_order": {"agree": 3, "disagree": 0}, "mean_difference": 0.333, "mean_absolute_difference_as_percent_of_the_mean_size": 7.2, "mean_absolute_difference_in_changes_between_members_as_percent_of_their_mean_size": 0.8}}}, {"quantity": "the change of work function, in eV", "methods_and_checks": ["Plane-wave PAW DFT in VASP 6.6.1, at 0 K with no vibrations. rev-vdW-DF2 relaxed the structures, and r²SCAN+rVV10, optB88-vdW and BEEF-vdW are single points on those. These calculations missed our marks against measured monolayers, as their changes of work function are off by 69 to 87%, mostly too negative, and their energies are unchecked. A second, harder search of 55 random layers found a packing over 0.1 eV lower for 3 of them, by up to 0.3 eV (16%). It moved their changes of work function, which depend strongly on the packing, by about 0.14 eV (12%) on average, and by up to 1.6 eV."], "members": [{"member": "R–COOH → RCOO* + H*", "rev-vdW-DF2": -0.55, "r²SCAN+rVV10": -0.52, "optB88-vdW": -0.54, "BEEF-vdW": -0.47}, {"member": "R–PO(OH)₂ → RPO₃H* + H*", "note": "Protons moved as it relaxed. In each cell the molecules have given 4 to the face, where by the equation they give 2. The values are of the relaxed structure.", "rev-vdW-DF2": 0.99, "r²SCAN+rVV10": 1.11, "optB88-vdW": 1.02, "BEEF-vdW": 1.14}, {"member": "R–SH → RS* + H*", "rev-vdW-DF2": -0.6, "r²SCAN+rVV10": -0.55, "optB88-vdW": -0.58, "BEEF-vdW": -0.5}], "agreement": {"margin": 0.3, "all methods": {"on_each_member's_sign": {"agree": 3, "disagree": 0}, "on_each_pair's_order": {"agree": 2, "disagree": 0, "too_close_to_tell": 1}}, "r²SCAN+rVV10 against rev-vdW-DF2": {"on_each_member's_sign": {"agree": 3, "disagree": 0}, "on_each_pair's_order": {"agree": 2, "disagree": 0, "too_close_to_tell": 1}, "mean_difference": 0.0667, "mean_absolute_difference_as_percent_of_the_mean_size": 9.3, "mean_absolute_difference_in_changes_between_members_as_percent_of_their_mean_size": 5.7}, "optB88-vdW against rev-vdW-DF2": {"on_each_member's_sign": {"agree": 3, "disagree": 0}, "on_each_pair's_order": {"agree": 2, "disagree": 0, "too_close_to_tell": 1}, "mean_difference": 0.02, "mean_absolute_difference_as_percent_of_the_mean_size": 2.8, "mean_absolute_difference_in_changes_between_members_as_percent_of_their_mean_size": 1.3}, "BEEF-vdW against rev-vdW-DF2": {"on_each_member's_sign": {"agree": 3, "disagree": 0}, "on_each_pair's_order": {"agree": 2, "disagree": 0, "too_close_to_tell": 1}, "mean_difference": 0.11, "mean_absolute_difference_as_percent_of_the_mean_size": 15.4, "mean_absolute_difference_in_changes_between_members_as_percent_of_their_mean_size": 4.4}}}]}